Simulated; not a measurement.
{"formula": "Fr3PoF8", "space_group": "I-42m", "property": "magnetic ordering temperature, exchange couplings and magnons", "method": {"name": "r²SCAN linear response, with a classical Monte Carlo", "program": "The DFT code and UppASD 6.0.2"}, "notes": ["These values belong to the calculated collinear order, which may well not be the real one, and another order would have others.", "The spins are turned slightly, with all the electrons free to relax, and the energy is mapped on E = −Σ J e·e over pairs of unit vectors, so a positive J favours parallel spins.", "The model leaves out anisotropy, which can hold a collinear order against a small gain.", "The Curie–Weiss temperature is much rougher than an ordering temperature, and can have the wrong sign where couplings compete.", "A coupling's neighbours are the number of such pairs that an atom of its first site has, on average.", "An element's sites are numbered as they come in the structure.", "The values leave out spin–orbit coupling.", "The remaining notes are on the crystal's structure and ground state.", "Nearly all the compounds of Fr and Po from which the hull is built are copies of like elements' compounds, so a missing competing phase is likelier than usual.", "Without a U, r²SCAN can turn an insulating oxide or halide with moments into a metal.", "r²SCAN can give a metal moments that are too large, or that the real one lacks, and can choose the wrong order."], "caution": "Some of these results are doubtful; see the notes after them.", "structure": {"cell": {"a": 7.417, "c": 9.447}, "sites": [["Fr", "2a", 0, 0, 0], ["Fr", "4d", 0, 0.5, 0.25], ["Po", "2b", 0, 0, 0.5], ["F", "8i", 0.1207, 0.1207, 0.3133], ["F", "8i", 0.1968, 0.1968, 0.5646]], "relaxed_in": "r²SCAN", "starting_structure": "a guess, made by putting other elements into another crystal's structure, with its cell estimated from like compounds, by learned potentials and a fit to DFT's volumes"}, "values": {"curie_temperature_K": null, "mean_field_temperature_K": null, "curie_weiss_temperature_K": 256, "model_keeps_the_order": false, "magnon_bandwidth_meV": null, "mean_spins_with_what_they_induce_μB": {"Po": 0.31, "F1": 0.09, "F2": 0.08}, "chief_couplings": [{"pair": "Po–F2", "distance_Å": 2.15, "neighbours": 4, "J_meV": 19.9}, {"pair": "Po–F1", "distance_Å": 2.17, "neighbours": 4, "J_meV": 21.9}, {"pair": "F1–F2", "distance_Å": 2.5, "neighbours": 1, "J_meV": 1.1}, {"pair": "F1–F2", "distance_Å": 2.68, "neighbours": 2, "J_meV": 2.9}, {"pair": "F1–F2", "distance_Å": 3.03, "neighbours": 1, "J_meV": 0.25}, {"pair": "F1–F2", "distance_Å": 4.09, "neighbours": 1, "J_meV": 7.6}, {"pair": "F1–F1", "distance_Å": 2.53, "neighbours": 1, "J_meV": 1.9}, {"pair": "F1–F1", "distance_Å": 3.96, "neighbours": 2, "J_meV": 7.7}, {"pair": "F2–F2", "distance_Å": 3.16, "neighbours": 2, "J_meV": 4.8}, {"pair": "F2–F2", "distance_Å": 4.13, "neighbours": 1, "J_meV": 7.2}]}, "ground_state": {"method": "r²SCAN", "program": "dft", "energy_above_hull_meV_per_atom": 0, "magnetic_order": "ferromagnetic", "kind_of_order_is_decided_in_this_method": false}, "notes_on_the_results": {"notes": ["No d or f shell in it has a moment of over 0.25 μB, so the model takes the atoms with the largest moments for its spins. Such moments needn't act as rigid spins, so its temperatures may be far off.", "An oxide or a halide without a gap is often a false metal, whose couplings can be far from the real crystal's.", "In this calculation it is a metal.", "All of one atom's couplings add up to: Po +162, F1 +52.7, F2 +50.3 meV. The model fades them out between 12 and 24 Å, and each sum is of the faded ones, though the chief couplings are given whole.", "Cooled in UppASD, the model ends in another collinear order, 1.4 meV per spin below this order. That gain is 4.3% of the cooled state's energy. In that state the F1–F2 pairs at 3.03 Å that are parallel in this order have a mean cosine of −1.00, and the Po–Po pairs at 7.06 Å that are parallel in this order have a mean cosine of −1.00.", "In a classical Monte Carlo (UppASD) the cooled state orders at 38 K, against 307 K in mean field. Since that state isn't the collinear order that was calculated, neither of its temperatures is given as a value. Moments this small change their size as they turn, which the model leaves out, so the temperatures may be wrong by a factor of two or more.", "The response is on a k-mesh of 343 points, with a smearing of 0.1 eV. The DFT code warned that this smearing is too wide for a gap on that mesh, so the couplings may be far from those at 0 K.", "A metal's distant couplings converge slowly. In our test on 142 metals of up to 16 atoms, by the force theorem, a k-mesh 1.5 times as fine, with the couplings faded out by 36 Å, changed the mean-field temperature by a median 1%. It changed those stiffnesses and magnon speeds that we would give as values by a median 3%, and one in ten by over 14%, and it reversed the order's stability against small turns in 9 of the metals.", "The remaining notes are on the crystal's structure and ground state.", "The magnetic order is undecided, since a rougher run with opposed spins, which are slight within the atomic spheres, ended near or below parallel spins and wasn't followed up."]}, "run_times": {"this_property": ["r²SCAN single point (12 atoms, 75 k-points, spin-polarised, light settings): 25 s on 4 vCPUs (Intel Xeon).", "r²SCAN single point with exchange couplings (12 atoms, 7×7×7 k-mesh, spin-polarised): 3.5 min on 16 vCPUs (Intel Xeon).", "UppASD, classical Heisenberg Monte Carlo temperature scan with the model's ground state (9 spins and 8,998 couplings per cell, supercells of some thousands of spins): 6.6 min on 4 vCPUs (Intel Xeon).", "Together these used 83 vCPU-minutes."]}}